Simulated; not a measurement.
{"formula": "NaHoSiO4", "space_group": "Pnma", "property": "effective masses", "method": {"name": "r²SCAN without spin–orbit coupling or phonons, as the bare bands' conductivity masses, averaged over each edge's carriers at 300 K", "program": "Our DFT code and BoltzTraP2 26.3.1"}, "notes": ["A carrier's mass is the harmonic mean over directions.", "The distance to the next band is the least at one k-point, among the states within 0.1 eV of the edge.", "Real 4f levels, which are left out, can lie within the gap, and then take the place of a band edge.", "Values are capped at 50 mₑ. A heavier mass is only rough, and the interpolation's noise can make it far too light.", "Coordinates of k are in the reciprocal axes of the conventional cell.", "The remaining notes are on the crystal's structure and ground state.", "Ho is calculated as trivalent, with its 4f electrons held in the core, so their moment and levels are left out. Its PAW file is pslibrary's, regenerated with an added f projector that was set by agreement with VASP.", "The gap in r²SCAN is usually too narrow, but the 4f levels that are left out, above all Pr's and Tb's, can really lie inside a wide gap, and make the real one narrower still."], "caution": "Some of these results are doubtful; see the notes after them.", "structure": {"cell": {"a": 11.113, "b": 6.373, "c": 5.115}, "sites": [["Na", "4a", 0, 0, 0], ["Ho", "4c", 0.22, 0.25, 0.4988], ["Si", "4c", 0.4003, 0.25, 0.0618], ["O", "4c", 0.0379, 0.25, 0.3322], ["O", "4c", 0.387, 0.25, 0.7483], ["O", "8d", 0.1715, 0.5512, 0.7022]], "relaxed_in": "r²SCAN", "starting_structure": "a guess, made by putting other elements into another crystal's structure, and relaxing or resizing it with learned potentials"}, "values": {"electron_mass_mₑ": 0.51, "electron_masses_by_direction_mₑ": {"along c": 0.51, "along b": 0.51, "along a": 0.52}, "electron_density_of_states_mass_mₑ": 0.51, "effective_density_of_conduction_states_at_300_K_per_cm3": 9e+18, "conduction_bottom_at": "Γ", "distance_to_the_next_conduction_band_eV": 0.95, "hole_mass_mₑ": 3.2, "hole_masses_by_direction_mₑ": {"along b": 1.5, "along c": 3.8, "along a": "over 50"}, "hole_density_of_states_mass_mₑ": 6.7, "effective_density_of_valence_states_at_300_K_per_cm3": 4.4e+20, "valence_top_at": "zone-boundary point k = (0.5, 0, 0.5)", "distance_to_the_next_valence_band_eV": 0.0}, "ground_state": {"method": "r²SCAN", "program": "our DFT code", "energy_above_hull_meV_per_atom": 0, "magnetic_order_without_4f_moments": "none"}, "notes_on_the_results": {"notes": ["Holes, whose edge lies at the zone-boundary point k = (0.5, 0, 0.5): 1.52 mₑ along b, 3.84 along c and 55 along a, with a harmonic mean of 3.20. Their density-of-states mass, with all bands and valleys, is 6.72 mₑ. Two bands meet at the edge, to within 5 meV.", "The remaining notes are on the crystal's structure and ground state.", "Learned potentials relaxed some other structures of this formula and put them higher, and DFT didn't calculate them, so one may still be lower."], "on_the_method": {"known_error": "We have no test on bands as narrow as its holes', whose masses depend strongly on the functional, and whose real carriers often hop as small polarons."}}, "run_times": {"this_property": ["Our DFT code, r²SCAN single point with band energies, 5 runs (28 atoms, 24 k-points): from 13 s (bands at 212 k-points) to 59 s (bands at 320 k-points) on 16 vCPUs, summing to 2.8 min.", "Our DFT code, r²SCAN single point with band energies (28 atoms, 24 k-points, bands at 1 k-point): 20 s on 4 vCPUs (Intel Xeon).", "BoltzTraP2, band interpolation and Boltzmann transport (28 atoms, 9 bands, 458 irreducible k-points): 4 s on 4 vCPUs (AMD EPYC).", "Together these used 46 vCPU-minutes."]}}